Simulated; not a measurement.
{"what": "One Ar atom of 25 eV hits chlorinated monoclinic HfO₂(-111), with 2.3 terminal Cl and 6.9 bridging Cl per nm², along the normal, as an ion from a plasma would", "aimed_at": "point 2 of an evenly scattered sequence", "series": "Other records change one of the energy, the projectile, the angle, the aim and the surface.", "method": "Born–Oppenheimer dynamics on r²SCAN forces from plane-wave PAW DFT in VASP, at a cutoff of 400 eV, with the PAW files Cl_h, Hf_sv_GW, O_GW_new and Ar_GW, the Γ point, Gaussian smearing of 0.08 eV and no dipole correction. Our script moved the atoms by velocity Verlet, with a varying time step. The slab was relaxed in r²SCAN, to forces of 0.04 eV/Å, and starts at rest, with no thermal or zero-point motion. The Ar arrives as a neutral atom with 25 eV far from the surface, and stands for an ion that has been neutralised on its way in. The atoms at the slab's back are on weak springs, with friction and a mass of at least 16 daltons, so that they take up the shock as a deep solid would. Atoms over 6.5 Å to the side of the first contact have a weaker friction, which takes up what would have spread sideways, unless the projectile has touched them or they're off their sites. Spin-polarised states are tried as atoms come loose. They're also tried every 70 steps while a bond is broken. If a trial's state is lower, and the atom or group that gains the moment is loose, that gets the difference back as motion, having been pulled back by too high a state. Otherwise the difference is lost. Whatever comes clear of the slab is taken out of the cell, and its energy is corrected for the rest of its way by calculating it and the slab apart. The run ends 60 fs after the last atom had 1 eV or was on its way out, or at a limit of time or steps. It goes on for up to 510 fs after the hardest collision while a halogen, or a projectile heavier than He, is driven in and most of the energy is potential, since it may then rebound. If a bond has changed, an atom other than H is over 2 Å from its place, or the slab has gained or lost an atom, it's then relaxed with its back held, which is a sudden quench.", "surface": "The slab was cut from the bulk crystal, with 3 trilayers, of which the lowest is held. Some of the top layer's O were each exchanged for two Cl, at places that were sought with the learned potential PET-MAD and ranked in r²SCAN+rVV10. Its back has the same ending, which is held too. Its Cl are crowded, as close as about 3 Å, so taking one off also releases strain. For this impact it was repeated sideways, to 2 times the area. The cell is Hf₇₂Cl₄₈O₁₂₀, over 262 Å², and 11.3 Å thick. Here only 84 atoms count as its back, and the rest are free.", "known_errors": "This is one trajectory, and no yield or mean. The first collision changes smoothly with the aim and the energy, but what leaves and what damage stays can change wholly with a shift of a few tenths of an Å, as a real surface's vibrations would bring. The surface is undamaged, where one under a plasma is soon disordered. The electrons stay in their ground state, so an ion's neutralisation energy and any heating of the electrons are left out. Along the part of its path that lies no more than 1 Å outside the slab, Lindhard and Scharff's formula puts the projectile's loss to them at 0.9 eV (4% of its energy), which is only a rough guide for so slow an atom, and ignores the slab's gap, which should lessen it. The usual cells' sizes and frictions were tested with the learned potential NEP89 and a ZBL repulsion, on 780 impacts of Ar at 25 to 75 eV on 13 surfaces, against cells of about 800 to 1,500 atoms, which for the amorphous ones were wider but no deeper. The projectile's fate was the same in 97%, and the energy that it kept differed by a mean 0.4% of the impact's. Where either cell lost an atom off its top, both lost as many in about 70%. The counts of broken bonds differed by 28% of their mean. This sort of impact hasn't been checked against measurements.", "depths": "Depths count down from the host's top, which is the highest atom of its own elements in the slab at rest, outside any loose molecule, and are negative above that. Bonds are judged by distance.", "first_atoms_near_the_line_of_flight_in_r²SCAN": [{"atom": "Cl", "depth_Å": -1.11, "off_the_line_by_Å": 0.48, "bonded_to": "3 Hf", "its_shortest_bond_Å": 2.5, "Bader_charge_e": -0.65}, {"atom": "Hf", "depth_Å": 0.59, "off_the_line_by_Å": 1.72, "bonded_to": "2 Cl and 5 O", "its_shortest_bond_Å": 2.04, "Bader_charge_e": 2.56}, {"atom": "O", "depth_Å": 2.64, "off_the_line_by_Å": 1.23, "bonded_to": "4 Hf", "its_shortest_bond_Å": 2.12, "Bader_charge_e": -1.35}, {"atom": "Hf", "depth_Å": 3.89, "off_the_line_by_Å": 1.26, "bonded_to": "7 O", "its_shortest_bond_Å": 2.03, "Bader_charge_e": 2.64}], "outcome_in_r²SCAN": "The Ar is reflected, and keeps 1.69 eV (6.8% of its energy). Nothing else leaves within 418 fs. No bond is left broken or new.", "the_trajectory_in_r²SCAN": {"fs": 418, "steps": 164, "the_projectile's_greatest_depth_Å": -1.68, "its_closest_approaches_Å": {"Cl": 1.65, "Hf": 2.88, "O": 2.9}, "what_came_clear": [{"what": "Ar", "through": "the top", "clear_after_fs": 358, "kinetic_energy_far_away_eV": 1.69, "degrees_from_the_normal": 11, "turned_by_degrees": 169, "cost_of_the_rest_of_its_way_when_taken_out_eV": 0.02}], "greatest_kinetic_energy_of_one_of_the_slab's_atoms_eV": {"O": {"in_the_trajectory": 1.57, "from_a_head-on_collision_of_two_free_atoms": 20.42}, "Hf": {"in_the_trajectory": 1.23, "from_a_head-on_collision_of_two_free_atoms": 14.94}, "Cl": {"in_the_trajectory": 15.49, "from_a_head-on_collision_of_two_free_atoms": 24.91}}, "where_the_energy_is_at_the_end_eV": {"the_motion_of_all_that_left": 1.69, "the_motion_of_all_that_stayed": 7.6, "potential_energy": 7.86, "taken_up_by_friction": 8.16, "lost_by_the_total's_error": -0.32}, "some_steps": {"columns": ["fs", "the projectile's depth, Å", "its kinetic energy, eV", "its nearest atom, Å", "the slab's kinetic energy, eV", "the potential energy, eV"], "rows": [[1.2, -4.77, 25.03, "Cl 3.69", 0.0, -0.03], [7.1, -4.12, 24.96, "Cl 3.05", 0.0, 0.05], [13.0, -3.47, 23.94, "Cl 2.42", 0.02, 1.05], [19.3, -2.83, 17.74, "Cl 1.85", 0.67, 6.58], [23.9, -2.46, 9.22, "Cl 1.65", 4.23, 11.61], [29.7, -2.19, 3.05, "Cl 1.83", 12.72, 9.18], [50.0, -1.95, 1.32, "Cl 2.54", 16.15, 7.5], [92.8, -1.74, 0.05, "Cl 2.86", 8.21, 16.65], [175.4, -1.87, 0.32, "Cl 2.71", 9.31, 12.82], [250.4, -2.66, 0.77, "Cl 2.86", 8.69, 11.28], [303.7, -3.83, 1.54, "Cl 3.03", 8.4, 9.5], [348.7, -5.09, 1.72, "Cl 3.95", 8.74, 8.03], [390.7, null, null, null, 7.94, 8.05]]}}, "the_hardest_collision": {"about": "The step with the greatest force on the projectile, before anything had left. Its potential energy counts from the slab at rest and the projectile far away, and is a single point in each method on r²SCAN's structures.", "fs": 23.9, "depth_Å": -2.46, "nearest_atom": "Cl", "distance_Å": 1.65, "r²SCAN_force_eV_per_Å": 30.0, "the_projectile's_kinetic_energy_eV": 9.22, "potential_energy_eV": {"r²SCAN": 11.61, "r²SCAN+rVV10": 11.43, "PBEsol": 10.84, "RPBE": 11.93}, "the_methods'_spread": "1.09 eV, which is 4% of the impact's energy"}, "starting_structure": {"about": "36 atoms at and beneath the first contact, relaxed in r²SCAN. All places are in Cartesian Å, with x and y from the aim, and z from the host's top. The line of flight crosses x = y = 0 at z = 4.13.", "cell": [[6.925, 11.033, 0.0], [-16.815, 11.033, 0.0], [0.0, 0.0, 25.3]], "r²SCAN_gap_on_these_k-points_eV": 3.57, "atoms": ["Cl 3.11 -1.11 2.14", "Cl -2.49 2.56 2.14", "Cl 2.32 2.15 1.66", "Cl -3.96 -1.53 1.66", "Cl -0.36 -2.60 1.45", "Cl -0.30 0.37 1.11", "O 2.76 -3.15 0.00", "Hf -2.03 -1.33 -0.01", "O -2.83 0.52 -0.01", "Hf 4.23 2.35 -0.02", "Hf 3.80 -1.41 -0.15", "Hf -1.79 2.27 -0.16", "O 3.43 0.52 -0.34", "O -2.84 -3.15 -0.34", "O -2.18 4.20 -0.35", "Hf 1.45 0.93 -0.59", "O 0.19 2.64 -0.64", "O -0.48 -4.72 -0.63", "Hf 0.86 -3.10 -0.75", "Hf -4.74 0.58 -0.75", "Hf 1.52 4.26 -0.76", "O 1.70 -1.11 -1.00", "O -3.91 2.57 -1.00", "O 2.57 2.49 -1.42", "O -3.70 -1.18 -1.42", "O -0.81 -1.85 -1.53", "O -1.78 1.75 -2.28", "O 0.94 0.80 -2.64", "O 1.06 -2.96 -2.88", "Hf 2.14 -1.04 -3.18", "O 3.37 0.59 -3.35", "Hf 2.23 2.37 -3.51", "Hf -0.96 -2.46 -3.56", "O -2.10 -0.70 -3.74", "Hf -0.86 0.93 -3.89", "O 0.34 -0.91 -4.43"]}, "run_times": ["r²SCAN relaxation in VASP, 2 runs (240 atoms): 2,219 to 4,920 s each on 32 vCPUs (AMD EPYC).", "single points of a free atom or molecule in VASP, in several spin states (r²SCAN) (1 atoms): 32 s on 16 vCPUs (AMD EPYC).", "a leg of a r²SCAN trajectory in VASP, 7 runs (241 atoms): 1,948 to 8,924 s each on 32 vCPUs (AMD EPYC, Intel Xeon).", "single points in VASP (r²SCAN, r²SCAN+rVV10, PBEsol, RPBE), 2 runs (240 to 241 atoms): 1,270 to 1,848 s each on 32 vCPUs (AMD EPYC).", "single points of a free atom or molecule in VASP, in several spin states (r²SCAN, r²SCAN+rVV10, PBEsol, RPBE) (1 atoms): 54 s on 16 vCPUs (AMD EPYC).", "r²SCAN single point in VASP, with Bader's charges by critic2 (240 atoms): 715 s on 32 vCPUs (AMD EPYC)."]}